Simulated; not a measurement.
{"material": "F-43m ScPtSb(100) on Pm-3m BaZrO₃(100)", "family": "junctions of semiconductors and insulators", "design": {"substrate": "BaZrO3", "film": "ScPtSb", "fit": 1}, "method": "One abrupt interface between two stoichiometric slabs in vacuum, at 0 K, with the film strained to the substrate. Indices are on the axes of each space group's standard setting. Each crystal was relaxed beforehand in r²SCAN+rVV10 in VASP. The learned potential PET-MAD ranked its faces and endings, and with D3 chose the arrangement, and but for magnetic metals and some other magnets set the film's thinning and inner displacements and each slab's far face, which DFT holds as they are. r²SCAN+rVV10 in our DFT code (PAW, 480 eV, dipole correction) relaxed up to 6 Å on each side of the interface, and the same atoms of each slab alone, for up to three pairs of endings. The values are those of the pair with the highest work of separation less the cost of its two cuts, which is the potential's less what the bare slabs gain in DFT. Band edges are those of the unstrained bulk crystals in HSE06, plus any spin–orbit shift from r²SCAN in VASP, lined up by the atoms' potentials in each slab's middle, and followed to the interface along any field there.", "check_against_measurements": {"summary": "The valence offsets were compared with published measurements on 103 pairs, whatever face was measured, and the conduction offsets on 40, many of them derived from measured gaps. They were 0.91 and 0.93 eV off (root mean square). Half of the valence offsets were within 0.38 eV, but 19 missed by over 1 eV, and the worst by 3.9 eV. Sorted afterwards, those with a face that is said to be made neutral by a partly filled plane, or with a warning of a field, did no better than predicting no change, and those with a gap of over 6 eV were about 1.2 eV off. The work and the dipole are unchecked. About a fifth of the library was added after this comparison: most of its magnets, ordered alloys and semimetals, every crystal of over 24 atoms, and those with Pr, Nd or a noble gas.", "properties": {"valence offset": {"bar": "missed, with a mean error in a change of 0.92 eV, against a bar of 0.35 and 1.76 for predicting no change", "least_change_taken_as_resolved": "0.95 eV"}, "conduction offset": {"bar": "missed, with a mean error in a change of 0.70 eV, against a bar of 0.35 and 1.42 for predicting no change", "least_change_taken_as_resolved": "0.95 eV"}}}, "known_limit": "Our DFT code often warns that a k-mesh, which is shifted off Γ, lacks the crystal's symmetry. For 107 bulk crystals with that warning, the HSE06 gaps were within 0.1 eV of VASP's. Its effect on the slabs is untested.", "warnings": ["Nothing tests how far the two crystals would react in time, or whether this interface could be grown. Other faces, endings or oxygen contents can give very different values."], "caution": "Some of these results are doubtful; see the notes after them.", "substrate": {"formula": "BaZrO3", "space_group": "Pm-3m", "lattice_lengths_A": [4.195, 4.195, 4.195], "face": "(100)", "cells_in_the_ending": 1, "outer_planes_before_relaxing": "ZrO₂, BaO at 2.1 Å", "on_the_relaxed_bare_face": "each element's outermost atom lies at a depth of 0.0 Å for O, 0.0 Å for Zr and 1.9 Å for Ba", "hse06_gap_eV": 4.68, "r2scan_rvv10_gap_without_spin_orbit_coupling_eV": 3.74, "spin_orbit_coupling_included": true, "bare_ionisation_energy_eV": 6.44, "bare_electron_affinity_eV": 1.77}, "film": {"formula": "ScPtSb", "space_group": "F-43m", "lattice_lengths_A": [6.338, 6.338, 6.338], "face": "(100)", "cells_in_the_ending": 2, "outer_planes_before_relaxing": "Pt, Sc₂Sb₂ at 1.6 Å", "on_the_relaxed_bare_face": "each element's outermost atom lies at a depth of 0.0 Å for Pt, 0.8 Å for Sb and 1.0 Å for Sc", "note": "The lattice lengths are the unstrained crystal's, and the bare levels the strained film's.", "hse06_gap_eV": 0.78, "r2scan_rvv10_gap_without_spin_orbit_coupling_eV": 0.75, "spin_orbit_coupling_included": true, "bare_ionisation_energy_eV": 4.06, "bare_electron_affinity_eV": 3.28}, "fit": "4 cells of ScPtSb(100) on 5 of BaZrO₃(100), with [01-1] along [012], in 88.0 Å² and 209 atoms; the film is strained by +4.6% and +4.6% in the plane and −4.2% along its normal", "values": {"valence_offset_eV": 4.25, "conduction_offset_eV": 0.35, "work_of_separation_J_per_m2": 1.1, "shortest_distance_across_A": 2.14, "interface_dipole_eV": 1.87, "alignment": "staggered (type II), with the lower conduction edge in BaZrO₃ and the higher valence edge in ScPtSb"}, "standard_errors": {}, "definitions": {"valence_offset_eV": "The film's valence edge less the substrate's.", "conduction_offset_eV": "The film's conduction edge less the substrate's.", "work_of_separation_J_per_m2": "The energy to part the interface into two relaxed slabs, with the film still strained.", "shortest_distance_across_A": "The shortest distance between an atom of the substrate and one of the film.", "interface_dipole_eV": "How far joining raises the film's levels against the substrate's, from where a common vacuum level puts them."}, "search": ["the learned potential PET-MAD, with D3's dispersion, relaxed 32 placings of 2 pairs of endings, and has a work of separation of 1.18 J/m² for this one", "BaZrO₃ ends, before relaxing and in one cell of its face, in ZrO₂, BaO at 2.1 Å", "ScPtSb(100) is made neutral by a partly filled outer plane, and ends, before relaxing and in 2 cells of its face, in Pt, Sc₂Sb₂ at 1.6 Å"], "other_endings": ["in the same DFT with BaZrO₃ ending in BaO, ZrO₂ at 2.1 Å, which ranks 0.29 J/m² behind: valence offset +4.47 eV, conduction offset +0.57 eV, dipole +3.66 eV and work of separation 0.82 J/m², with a bare ionisation energy of 4.86 eV for BaZrO₃ and Sc–O nearest across (its joined cell's furthest atom, of Pt, moved 1.66 Å; less sure, for a rearranged joined cell and the start of a reaction or of mixing)"], "bonding": "shortest distance across 2.14 Å (Sc–O, the film's atom first); contacts within 1.17 times their covalent radii and 0.7 Å of both atoms' shortest: Sc–O 4.5 per nm² at 2.14–2.17 Å, Pt–O 1.1 per nm² at 2.16 Å, Pt–Zr 4.5 per nm² at 2.79–3.02 Å, Sb–Zr 4.5 per nm² at 3.09–3.49 Å", "structure": {"cell_A": [[4.195, 8.389, 0.0], [-8.389, 4.195, 0.0], [0.0, 0.0, 56.0]], "symbols": "Ba O Zr O O Ba O Zr O O Ba O Zr O O Ba O Zr O O Ba O Zr O O Ba O Zr O O Ba O Zr O O Ba O Zr O O Ba O Zr O O Ba O Zr O O Ba O Zr O O Ba O Zr O O Ba O Zr O O Ba O Zr O O Ba O Zr O O Ba O Zr O O Ba O Zr O O Ba O Zr O O Ba O Zr O O Ba O Zr O O Ba O Zr O O Ba O Zr O O Ba O Zr O O Ba O Zr O O Ba O Zr O O Pt Sc Sb Sc Sb Pt Pt Sc Sb Sc Sb Pt Pt Sc Sb Sc Sb Pt Pt Sc Sb Sc Sb Pt Pt Sc Sb Sc Sb Pt Pt Sc Sb Sc Sb Pt Pt Sc Sb Sc Sb Pt Pt Sc Sb Sc Sb Pt Pt Sc Sb Sc Sb Pt Pt Sc Sb Sc Sb Pt Pt Sc Sb Sc Sb Pt Pt Sc Sb Sc Sb Pt Pt Sc Sb Sc Sb Pt Pt Sc Sb Sc Sb Pt", "substrate_atoms": 125, "positions_from_the_learned_potential_A": [[-4.19, 4.2, 7.75], [-2.11, 6.29, 7.6], [-2.1, 6.29, 9.64], [-4.2, 6.29, 9.67], [-2.1, 4.19, 9.67], [-4.19, 4.19, 11.82], [-2.1, 6.29, 11.79], [-2.1, 6.29, 13.88], [-4.19, 6.29, 13.88], [-2.1, 4.19, 13.88], [-4.19, 4.19, 15.98], [-2.1, 6.29, 15.98], [-2.1, 6.29, 18.08], [-4.19, 6.29, 18.08], [-2.1, 4.19, 18.08], [-4.19, 4.19, 20.18], [-2.1, 6.29, 20.18], [-2.09, 6.29, 22.25], [-4.17, 6.32, 22.3], [-2.12, 4.21, 22.19], [-4.19, 4.2, 24.3], [-1.92, 6.06, 24.46], [-2.26, 6.22, 26.49], [-4.22, 6.28, 26.16], [-2.11, 4.09, 26.97], [-4.19, 8.39, 7.75], [-2.11, 10.48, 7.6], [-2.1, 10.49, 9.64], [-4.2, 10.48, 9.67], [-2.1, 8.39, 9.67], [-4.19, 8.39, 11.82], [-2.1, 10.49, 11.79], [-2.1, 10.49, 13.88], [-4.19, 10.49, 13.88], [-2.1, 8.39, 13.88], [-4.19, 8.39, 15.98], [-2.1, 10.49, 15.98], [-2.1, 10.49, 18.08], [-4.19, 10.49, 18.08], [-2.1, 8.39, 18.08], [-4.19, 8.39, 20.18], [-2.1, 10.49, 20.18], [-2.1, 10.49, 22.25], [-4.2, 10.47, 22.25], [-2.1, 8.39, 22.38], [-4.19, 8.43, 24.38], [-2.27, 10.72, 24.46], [-1.93, 10.56, 26.49], [-4.27, 10.25, 27.02], [-2.1, 8.39, 26.06], [-8.38, 4.2, 7.75], [-6.3, 6.29, 7.6], [-6.29, 6.29, 9.64], [-0.0, 2.09, 9.67], [-6.29, 4.19, 9.67], [-4.19, 12.58, 11.82], [-6.29, 6.29, 11.79], [-6.29, 6.29, 13.88], [-0.0, 2.1, 13.88], [-6.29, 4.19, 13.88], [0.0, 0.0, 15.98], [-6.29, 6.29, 15.98], [-6.29, 6.29, 18.08], [-0.0, 2.1, 18.08], [-6.29, 4.19, 18.08], [0.0, 0.0, 20.18], [-6.29, 6.29, 20.18], [-6.28, 6.29, 22.23], [0.0, 2.09, 22.28], [-6.27, 4.18, 22.19], [4.18, 8.38, 24.24], [-6.23, 6.07, 24.32], [-6.39, 6.42, 26.29], [0.0, 2.1, 25.82], [-6.29, 4.31, 26.98], [0.01, 4.2, 7.75], [2.09, 6.29, 7.6], [2.1, 6.29, 9.64], [-0.0, 6.29, 9.67], [2.1, 4.19, 9.67], [0.0, 4.19, 11.82], [2.1, 6.29, 11.79], [2.1, 6.29, 13.88], [0.0, 6.29, 13.88], [2.1, 4.19, 13.88], [-0.0, 4.19, 15.98], [2.1, 6.29, 15.98], [2.1, 6.29, 18.08], [0.0, 6.29, 18.08], [2.1, 4.19, 18.08], [-0.0, 4.19, 20.18], [2.1, 6.29, 20.18], [2.1, 6.29, 22.26], [0.01, 6.31, 22.25], [2.08, 4.19, 22.3], [0.01, 4.2, 24.24], [2.1, 6.29, 24.42], [2.1, 6.29, 26.51], [0.07, 6.53, 27.02], [2.04, 4.22, 26.08], [0.01, 8.39, 7.75], [-2.11, 2.09, 7.6], [-2.1, 2.1, 9.64], [-0.0, 10.48, 9.67], [2.1, 8.39, 9.67], [0.0, 8.39, 11.82], [-2.1, 2.1, 11.79], [-2.1, 2.1, 13.88], [0.0, 10.49, 13.88], [2.1, 8.39, 13.88], [-0.0, 8.39, 15.98], [-2.1, 2.1, 15.98], [-2.1, 2.1, 18.08], [0.0, 10.49, 18.08], [2.1, 8.39, 18.08], [-0.0, 8.39, 20.18], [-2.1, 2.1, 20.18], [-2.11, 2.11, 22.23], [-0.02, 10.46, 22.3], [2.12, 8.4, 22.3], [-0.01, 8.36, 24.38], [-2.15, 2.31, 24.32], [-1.99, 1.97, 26.29], [-4.17, 2.11, 26.16], [2.15, 8.37, 26.09], [-5.23, 7.34, 48.4], [-4.17, 9.48, 47.36], [-1.17, 10.55, 47.56], [-6.3, 5.2, 47.37], [3.29, 8.32, 47.56], [-4.19, 4.19, 45.93], [0.01, 2.1, 45.93], [3.15, 8.39, 44.44], [-6.28, 5.24, 44.4], [1.05, 4.19, 44.44], [-2.09, 3.14, 44.4], [-5.24, 7.34, 42.91], [-3.15, 11.53, 42.91], [-4.19, 9.43, 41.39], [1.05, 4.19, 41.39], [-6.29, 5.24, 41.39], [3.15, 8.38, 41.39], [-4.19, 4.19, 39.87], [-0.0, 2.09, 39.87], [-3.15, 6.29, 38.35], [-6.29, 5.24, 38.35], [1.05, 4.19, 38.35], [-2.1, 3.14, 38.35], [-5.24, 7.34, 36.84], [-3.15, 11.53, 36.84], [-4.19, 9.43, 35.32], [1.05, 4.19, 35.32], [-6.29, 5.24, 35.32], [3.15, 8.38, 35.32], [-4.19, 4.19, 33.8], [-0.0, 2.09, 33.8], [-3.14, 6.29, 32.33], [-6.31, 5.21, 32.25], [1.05, 4.18, 32.29], [-2.08, 3.17, 32.24], [-5.3, 7.32, 30.8], [-3.21, 11.47, 30.78], [-2.18, 3.64, 29.03], [1.2, 4.32, 29.26], [-6.22, 4.76, 29.04], [2.99, 8.26, 29.27], [-0.02, 2.1, 28.63], [1.06, 9.44, 48.4], [-2.07, 3.19, 47.36], [0.93, 4.26, 47.56], [-0.01, 7.3, 47.37], [-3.01, 6.23, 47.56], [2.1, 6.29, 45.93], [-2.09, 8.39, 45.93], [-3.14, 6.29, 44.44], [0.01, 7.34, 44.4], [-1.05, 10.49, 44.44], [-4.19, 9.43, 44.4], [1.05, 9.43, 42.91], [-1.05, 5.24, 42.91], [-2.1, 3.14, 41.39], [-1.05, 10.48, 41.39], [-0.0, 7.34, 41.39], [-3.15, 6.29, 41.39], [2.1, 6.29, 39.87], [-2.1, 8.38, 39.87], [3.15, 8.38, 38.35], [-0.0, 7.34, 38.35], [-1.05, 10.48, 38.35], [-4.19, 9.43, 38.35], [1.05, 9.43, 36.84], [-1.05, 5.24, 36.84], [-2.1, 3.14, 35.32], [-1.05, 10.48, 35.32], [-0.0, 7.34, 35.32], [-3.15, 6.29, 35.32], [2.1, 6.29, 33.8], [-2.1, 8.38, 33.8], [3.14, 8.39, 32.3], [0.03, 7.37, 32.27], [-1.05, 10.48, 32.33], [-4.23, 9.4, 32.27], [1.1, 9.44, 30.81], [-0.98, 5.31, 30.78], [-4.27, 9.57, 29.04], [-0.96, 10.48, 29.42], [0.07, 7.21, 29.04], [-3.23, 6.31, 29.41], [-2.1, 8.4, 28.24]], "relaxed_positions_A": [[-4.19, 4.2, 7.75], [-2.11, 6.29, 7.6], [-2.1, 6.29, 9.64], [-4.2, 6.29, 9.67], [-2.1, 4.19, 9.67], [-4.19, 4.19, 11.82], [-2.1, 6.29, 11.79], [-2.1, 6.29, 13.88], [-4.19, 6.29, 13.88], [-2.1, 4.19, 13.88], [-4.19, 4.19, 15.98], [-2.1, 6.29, 15.98], [-2.1, 6.29, 18.08], [-4.19, 6.29, 18.08], [-2.1, 4.19, 18.08], [-4.19, 4.19, 20.18], [-2.1, 6.29, 20.18], [-2.09, 6.29, 22.27], [-4.17, 6.32, 22.28], [-2.12, 4.21, 22.16], [-4.19, 4.2, 24.33], [-1.94, 6.04, 24.44], [-2.26, 6.2, 26.49], [-4.22, 6.29, 26.16], [-2.11, 4.08, 26.95], [-4.19, 8.39, 7.75], [-2.11, 10.48, 7.6], [-2.1, 10.49, 9.64], [-4.2, 10.48, 9.67], [-2.1, 8.39, 9.67], [-4.19, 8.39, 11.82], [-2.1, 10.49, 11.79], [-2.1, 10.49, 13.88], [-4.19, 10.49, 13.88], [-2.1, 8.39, 13.88], [-4.19, 8.39, 15.98], [-2.1, 10.49, 15.98], [-2.1, 10.49, 18.08], [-4.19, 10.49, 18.08], [-2.1, 8.39, 18.08], [-4.19, 8.39, 20.18], [-2.1, 10.49, 20.18], [-2.1, 10.49, 22.27], [-4.2, 10.47, 22.23], [-2.1, 8.39, 22.38], [-4.19, 8.43, 24.42], [-2.26, 10.74, 24.44], [-1.94, 10.58, 26.49], [-4.25, 10.24, 27.02], [-2.1, 8.39, 26.04], [-8.38, 4.2, 7.75], [-6.3, 6.29, 7.6], [-6.29, 6.29, 9.64], [-0.0, 2.09, 9.67], [-6.29, 4.19, 9.67], [-4.19, 12.58, 11.82], [-6.29, 6.29, 11.79], [-6.29, 6.29, 13.88], [0.0, 2.1, 13.88], [-6.29, 4.19, 13.88], [0.0, 0.0, 15.98], [-6.29, 6.29, 15.98], [-6.29, 6.29, 18.08], [0.0, 2.1, 18.08], [-6.29, 4.19, 18.08], [0.0, 0.0, 20.18], [-6.29, 6.29, 20.18], [-6.28, 6.28, 22.25], [0.0, 2.1, 22.27], [-6.27, 4.18, 22.16], [4.18, 8.38, 24.25], [-6.22, 6.06, 24.31], [-6.4, 6.41, 26.3], [0.0, 2.1, 25.76], [-6.28, 4.32, 26.95], [0.01, 4.2, 7.75], [2.09, 6.29, 7.6], [2.1, 6.29, 9.64], [-0.0, 6.29, 9.67], [2.1, 4.19, 9.67], [0.0, 4.19, 11.82], [2.1, 6.29, 11.79], [2.1, 6.29, 13.88], [0.0, 6.29, 13.88], [2.1, 4.19, 13.88], [0.0, 4.19, 15.98], [2.1, 6.29, 15.98], [2.1, 6.29, 18.08], [0.0, 6.29, 18.08], [2.1, 4.19, 18.08], [0.0, 4.19, 20.18], [2.1, 6.29, 20.18], [2.1, 6.29, 22.28], [0.01, 6.31, 22.23], [2.08, 4.19, 22.28], [0.02, 4.2, 24.25], [2.1, 6.29, 24.42], [2.1, 6.29, 26.54], [0.06, 6.54, 27.02], [2.03, 4.21, 26.09], [0.01, 8.39, 7.75], [-2.11, 2.09, 7.6], [-2.1, 2.1, 9.64], [-0.0, 10.48, 9.67], [2.1, 8.39, 9.67], [0.0, 8.39, 11.82], [-2.1, 2.1, 11.79], [-2.1, 2.1, 13.88], [0.0, 10.49, 13.88], [2.1, 8.39, 13.88], [0.0, 8.39, 15.98], [-2.1, 2.1, 15.98], [-2.1, 2.1, 18.08], [0.0, 10.49, 18.08], [2.1, 8.39, 18.08], [0.0, 8.39, 20.18], [-2.1, 2.1, 20.18], [-2.11, 2.11, 22.25], [-0.02, 10.46, 22.28], [2.12, 8.4, 22.28], [-0.01, 8.35, 24.42], [-2.17, 2.33, 24.31], [-1.99, 1.98, 26.3], [-4.17, 2.1, 26.16], [2.16, 8.37, 26.09], [-5.23, 7.34, 48.42], [-4.17, 9.48, 47.39], [-1.17, 10.55, 47.58], [-6.3, 5.2, 47.39], [3.28, 8.33, 47.58], [-4.19, 4.2, 45.95], [0.0, 2.1, 45.95], [3.15, 8.39, 44.46], [-6.29, 5.24, 44.42], [1.05, 4.2, 44.46], [-2.09, 3.14, 44.42], [-5.24, 7.34, 42.93], [-3.15, 11.53, 42.93], [-4.2, 9.44, 41.42], [1.05, 4.19, 41.42], [-6.29, 5.24, 41.42], [3.14, 8.39, 41.42], [-4.2, 4.19, 39.9], [-0.0, 2.1, 39.9], [-3.15, 6.29, 38.38], [-6.29, 5.24, 38.38], [1.05, 4.19, 38.38], [-2.1, 3.14, 38.38], [-5.24, 7.34, 36.86], [-3.15, 11.53, 36.86], [-4.2, 9.44, 35.34], [1.05, 4.19, 35.34], [-6.29, 5.24, 35.34], [3.14, 8.39, 35.34], [-4.2, 4.19, 33.82], [-0.0, 2.1, 33.82], [-3.14, 6.29, 32.35], [-6.31, 5.23, 32.25], [1.05, 4.19, 32.31], [-2.08, 3.15, 32.25], [-5.28, 7.33, 30.81], [-3.2, 11.49, 30.79], [-2.18, 3.62, 29.04], [1.2, 4.3, 29.27], [-6.21, 4.77, 29.04], [3.0, 8.28, 29.27], [-0.0, 2.1, 28.57], [1.06, 9.44, 48.42], [-2.07, 3.19, 47.39], [0.93, 4.26, 47.58], [-0.01, 7.3, 47.39], [-3.01, 6.23, 47.58], [2.1, 6.3, 45.95], [-2.09, 8.39, 45.95], [-3.14, 6.29, 44.46], [0.01, 7.34, 44.42], [-1.05, 10.49, 44.46], [-4.19, 9.43, 44.42], [1.05, 9.44, 42.93], [-1.05, 5.24, 42.93], [-2.1, 3.14, 41.42], [-1.05, 10.49, 41.42], [-0.0, 7.34, 41.42], [-3.15, 6.29, 41.42], [2.1, 6.29, 39.9], [-2.1, 8.39, 39.9], [3.14, 8.39, 38.38], [-0.0, 7.34, 38.38], [-1.05, 10.49, 38.38], [-4.2, 9.44, 38.38], [1.05, 9.44, 36.86], [-1.05, 5.24, 36.86], [-2.1, 3.14, 35.34], [-1.05, 10.49, 35.34], [-0.0, 7.34, 35.34], [-3.15, 6.29, 35.34], [2.1, 6.29, 33.82], [-2.1, 8.39, 33.82], [3.15, 8.39, 32.31], [0.02, 7.37, 32.28], [-1.06, 10.48, 32.35], [-4.22, 9.4, 32.28], [1.08, 9.44, 30.82], [-1.0, 5.29, 30.79], [-4.25, 9.58, 29.08], [-0.98, 10.46, 29.42], [0.06, 7.2, 29.08], [-3.22, 6.32, 29.42], [-2.1, 8.39, 28.21]], "largest_force_eV_per_A": 0.034}, "notes_on_the_results": {"warnings": ["In the slab of ScPtSb, the elements' potentials have shifted from the bulk's by amounts that differ by 0.38 eV, and their mean places its edges.", "ScPtSb's bare levels, and so the dipole, are those of its partly filled plane, and may be far from a real surface's. So may the line-up, where the crystals hardly bond."]}, "run_times": ["structure search with the learned potential PET-MAD and D3 (209 atoms): 539 s on 16 vCPUs (AMD EPYC).", "r²SCAN+rVV10 potentials and edges of a bulk crystal in our DFT code, 2 runs (3 to 5 atoms): 5 s each on 16 vCPUs (AMD EPYC).", "HSE06 band edges of a bulk crystal in our DFT code, 2 runs (3 to 5 atoms): 5 to 10 s each on 16 vCPUs (AMD EPYC).", "r²SCAN+rVV10 relaxation of a slab in our DFT code (209 atoms): 2,954 s on 16 vCPUs (Intel Xeon).", "r²SCAN+rVV10 single point of a slab in our DFT code, 5 runs (84 to 209 atoms): 40 to 272 s each on 16 vCPUs (AMD EPYC, Intel Xeon).", "r²SCAN+rVV10 relaxation of a slab in our DFT code, 4 runs (84 to 209 atoms): 57 to 1,311 s each on 16 vCPUs (AMD EPYC, Intel Xeon)."]}